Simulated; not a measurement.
{"formula": "Ra3MgNb2O9", "space_group": "P-3m1", "property": "orbital make-up of the electronic states", "method": {"name": "r²SCAN, with Löwdin's projections of the states", "program": "our DFT code", "known_error": "In our tests on 61 crystals, our DFT code and VASP agreed within 0.05 eV on a centre and 1 point on a share nine times in ten, but another choice of orbitals often changes a share by 10 to 60% of itself, and typically moves a centre by 0.1 eV, or by 0.3 for an early metal's d and 0.7 for a metal's p."}, "notes": ["Our DFT code projects the states on free atoms' orbitals, made orthogonal by Löwdin's method, and our own script averages over energy, so counts and shares are approximate.", "A shell's centre is the mean energy of the middle 80% of its filled states, over all its element's atoms, and its marks are the means around their 10% and 90% points. Its count includes its share of the bonds, so a formally empty shell has one too.", "What a shell has below the lowest energy that is counted, as in the 2s bands of N, O and F, is left out, so its count can be short.", "Energies are from the valence-band top, and states are counted down to −12 eV. A shell may have gaps between its marks, so its centre is a mean and needn't be a level. Weight in a distant band can pull a mark far out, and the centre too.", "The shares of the highest filled and the lowest empty state are means over any states that are degenerate with them. Those within 0.3 eV can differ, since a flatter band nearby can outweigh that state.", "The rest of the states lies in shells that aren't named, such as most elements' outer s, or in no orbital, as between the atoms. Most metals' empty p shells aren't projected on, so their neighbours' counts and shares take in part of that weight.", "The empty d shell of Ra is projected on for the shares, and not for the counts.", "The d shell of Ra is wide enough to take in part of the neighbours' states, so its weight in the filled states can be too high.", "The values leave out spin–orbit coupling.", "The remaining notes are on the crystal's structure and ground state.", "Nearly all the compounds of Ra from which the hull is built are copies of like elements' compounds, so a missing competing phase is likelier than usual.", "In a wide-gap oxide of Ti, V, Nb, Ta, Mo or W, the gap in r²SCAN is typically 0 to 15% below the measured edge of absorption, by our tests."], "values": {"filled_shells": {"Nb 4d": {"electrons_per_atom": 2.6, "centre_eV": -3.08, "lower_mark_eV": -5.2, "upper_mark_eV": -2.1}, "O 2p": {"electrons_per_atom": 5.1, "centre_eV": -1.72, "lower_mark_eV": -3.8, "upper_mark_eV": -0.4}}, "shares_within_0.3_eV_of_the_valence_band_top_percent": {"O 2p": 96, "Ra 6d": 1, "the rest": 3}, "shares_within_0.3_eV_of_the_conduction_band_bottom_percent": {"Nb 4d": 73, "O 2p": 17, "Ra 6d": 6, "the rest": 4}, "shares_of_the_highest_filled_state_percent": {"O 2p": 98, "the rest": 2}, "shares_of_the_lowest_empty_state_percent": {"Nb 4d": 71, "O 2p": 17, "Ra 6d": 5, "the rest": 7}}, "structure": {"cell": {"a": 5.868, "c": 7.2}, "sites": [["Ra", "1a", 0, 0, 0], ["Ra", "2d", "1/3", "2/3", 0.3329], ["Mg", "1b", 0, 0, 0.5], ["Nb", "2d", "1/3", "2/3", 0.8223], ["O", "3e", 0.5, 0, 0], ["O", "6i", 0.1736, 0.8264, 0.6765]], "relaxed_in": "r²SCAN", "starting_structure": "a guess, made by putting other elements into another crystal's structure, with its cell estimated from like compounds, by learned potentials and a fit to DFT's volumes"}, "ground_state": {"method": "r²SCAN", "program": "our DFT code", "energy_above_hull_meV_per_atom": 0, "magnetic_order": "none"}, "run_times": {"this_property": ["Our DFT code, r²SCAN single point with density of states, 2 runs (15 atoms, 100 k-points, 968-point k-mesh for the density of states): 11 to 28 s each on 16 vCPUs.", "Of these, the runs added for the analysis of the shells (methods run: r²SCAN) used 2.9 vCPU-minutes.", "Of these, the runs added for the analysis of the band edges (methods run: r²SCAN) used 7.5 vCPU-minutes.", "A calculation may also rest on runs that weren't added for it."]}}